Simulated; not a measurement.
{"material": "perovskite SrCeO₃, stress-free", "wanted": "its energy against competing phases", "series": ["perovskite SrMO₃, stress-free: M changes", "perovskite ACeO₃, stress-free: A changes"], "method": "Plane-wave PAW DFT in VASP 6.6.1 (a patched build, r10), at 0 K and without spin, in a neutral periodic cell, Sr₄Ce₄O₁₂. It has a cutoff of 600 eV, mostly the GW potentials, a correction for Pulay stress, and 16 k-points, moved a quarter of a step off Γ. The learned potential PET-MAD searched for distortions from 34 shaken starts, and PBEsol relaxed its lowest minimum. Each functional relaxed the atoms and the lattice itself, and went on downhill wherever a vibration at Γ was unstable, alone or with a strain, whose stiffness was taken from the learned potential. So only distortions with this cell's period were tried. Each other phase has its own search and relaxations, in a cell and on a k-mesh of its own. The ilmenite-type, 4H hexagonal and defect-pyrochlore cells had no test of their vibrations in DFT. HSE06's energies are for the r²SCAN+rVV10 structures, as PBEsol's on a fine k-mesh plus the hybrid's change from it on a coarse one.", "definitions": "A formula unit is that of the undoped host, SrCeO₃, with its share of any added or missing atoms. Energies have no zero-point or thermal part, and no surfaces. A cell's framework is the bonds of the cations on Ce's sites, up to 1.3 times each one's mean length. The cell counts as its phase while it keeps most of the ideal framework's bonds, gains few others, and keeps roughly its shape, so it may be tilted, distorted, or rebuilt around a dopant. Coordinations are Hoppe's effective ones.", "known_errors": ["These energies have no check against measurements for such oxides.", "In four cases, finer k-meshes moved these energies by up to 1.5 meV per formula unit (6% of that difference), and HSE06's by up to 4 meV (1% of that one).", "The learned potential slightly favours polar forms. Of the first 135 cells that were searched again from another seed, two ended lower, by 1 and 4 meV per formula unit. "], "doubts": ["Some of these results are doubtful; see the notes after them."], "the ilmenite-type phase's energy over the perovskite one's, in meV per formula unit": {"r²SCAN+rVV10": 193.0, "PBEsol": 128.4, "LDA": 159.0, "HSE06": 96.2, "methods_agree_on_the_sign": "yes"}, "the 4H hexagonal phase's energy over the perovskite one's, in meV per formula unit": {"r²SCAN+rVV10": 611.6, "PBEsol": 482.4, "LDA": 549.3, "HSE06": 467.4, "methods_agree_on_the_sign": "yes"}, "the defect-pyrochlore phase's energy over the perovskite one's, in meV per formula unit": {"r²SCAN+rVV10": 376.8, "PBEsol": 313.1, "LDA": 302.7, "HSE06": 362.0, "methods_agree_on_the_sign": "yes"}, "each_phase_in_r²SCAN+rVV10": {"perovskite": {"space_group": "Pnma", "a_b_c_A": [4.296, 4.296, 4.285], "volume_per_formula_unit_A3": 79.06, "mean_bond_A_and_coordination": {"Sr": [2.608, 6.2], "Ce": [2.251, 6.0]}, "framework's_bonds": {"ideal": 24, "lost": 0, "new": 0}, "largest_shift_from_an_ideal_site_A": 0.72, "HSE06_gap_eV": 4.21}, "ilmenite-type": {"space_group": "R-3", "a_b_c_A": [6.067, 6.067, 15.653], "volume_per_formula_unit_A3": 83.15, "mean_bond_A_and_coordination": {"Sr": [2.534, 5.9], "Ce": [2.262, 5.9]}, "framework's_bonds": {"ideal": 12, "lost": 0, "new": 0}, "largest_shift_from_an_ideal_site_A": 0.1, "HSE06_gap_eV": 4.16}, "4H hexagonal": {"space_group": "P31c", "a_b_c_A": [6.147, 6.147, 10.749], "volume_per_formula_unit_A3": 87.94, "mean_bond_A_and_coordination": {"Sr": [2.537, 5.7], "Ce": [2.264, 6.0]}, "framework's_bonds": {"ideal": 24, "lost": 0, "new": 0}, "largest_shift_from_an_ideal_site_A": 1.28, "HSE06_gap_eV": 4.01}, "defect-pyrochlore": {"space_group": "Cm", "a_b_c_A": [11.801, 11.801, 9.309], "volume_per_formula_unit_A3": 80.8, "mean_bond_A_and_coordination": {"Sr": [2.492, 5.6], "Ce": [2.271, 5.9]}, "framework's_bonds": {"ideal": 24, "lost": 2, "new": 3}, "largest_shift_from_an_ideal_site_A": 3.19, "HSE06_gap_eV": 3.4}}, "notes_on_the_results": {"doubts": ["From some starts the learned potential relaxed the 4H hexagonal cell into another structure, which it put about 71 meV per formula unit lower, so that cell is probably only metastable.", "From some starts the learned potential relaxed the defect-pyrochlore cell into another structure, which it put about 24 meV per formula unit lower, so that cell is probably only metastable.", "The defect-pyrochlore cell is partly rebuilt, since its framework has 3 bonds that the ideal phase lacks."]}, "run_times": ["a search with the learned potential PET-MAD, 4 runs (10 to 20 atoms): 30 to 162 s each on 16 vCPUs (AMD EPYC).", "PBEsol relaxation in VASP, 8 runs (10 to 20 atoms): 53 to 565 s each on 16 vCPUs (AMD EPYC, Intel Xeon).", "PBEsol forces on displaced atoms in VASP, 2 runs (20 atoms): 1,066 to 1,427 s each on 16 vCPUs (AMD EPYC).", "r²SCAN+rVV10 relaxation in VASP, 4 runs (10 to 20 atoms): 305 to 1,052 s each on 16 vCPUs (AMD EPYC, Intel Xeon).", "PBEsol permittivity and Born charges by perturbation theory in VASP, 2 runs (20 atoms): 749 to 1,391 s each on 16 vCPUs (AMD EPYC, Intel Xeon).", "r²SCAN+rVV10 forces on displaced atoms in VASP, 3 runs (20 atoms): 935 to 1,351 s each on 16 vCPUs (AMD EPYC).", "r²SCAN+rVV10 relaxation under constant forces in VASP, 2 runs (20 atoms): 845 to 1,425 s each on 16 vCPUs (AMD EPYC).", "r²SCAN+rVV10 levels on a fine mesh in VASP (20 atoms): 530 s on 16 vCPUs (AMD EPYC).", "PBEsol relaxation under constant forces in VASP (20 atoms): 329 s on 16 vCPUs (AMD EPYC).", "PBEsol levels on a fine mesh in VASP, 5 runs (10 to 20 atoms): 106 to 1,341 s each on 16 vCPUs (AMD EPYC).", "LDA relaxation in VASP, 4 runs (10 to 20 atoms): 100 to 846 s each on 16 vCPUs (AMD EPYC, Intel Xeon).", "LDA forces on displaced atoms in VASP, 2 runs (20 atoms): 292 to 824 s each on 16 vCPUs (AMD EPYC).", "LDA permittivity and Born charges by perturbation theory in VASP (20 atoms): 1,301 s on 16 vCPUs (AMD EPYC).", "LDA relaxation under constant forces in VASP (20 atoms): 324 s on 16 vCPUs (AMD EPYC).", "LDA levels on a fine mesh in VASP (20 atoms): 231 s on 16 vCPUs (AMD EPYC).", "HSE06 single point in VASP, 4 runs (10 to 20 atoms): 435 to 943 s each on 32 vCPUs (AMD EPYC).", "dielectric-dependent hybrid single point in VASP (20 atoms): 419 s on 32 vCPUs (AMD EPYC).", "a relaxation with the learned potential PET-MAD, 2 runs (20 atoms): 33 to 43 s each on 8 vCPUs (AMD EPYC)."]}